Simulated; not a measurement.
{"material": "P6₃/mmc Sr(0001) on P4₂/m La₂Pd₂O₅(110)", "family": "metals on semiconductors and insulators", "design": {"substrate": "La2Pd2O5", "film": "Sr", "fit": 1}, "method": "One abrupt interface between two stoichiometric slabs in vacuum, at 0 K, with the film strained to the substrate. Indices are on the axes of each space group's standard setting. Each crystal was relaxed beforehand in r²SCAN+rVV10 in VASP. The learned potential PET-MAD ranked its faces and endings, and with D3 chose the arrangement, and but for magnetic metals and some other magnets set the film's thinning and inner displacements and each slab's far face, which DFT holds as they are. r²SCAN+rVV10 in our DFT code (PAW, 480 eV, dipole correction) relaxed up to 6 Å on each side of the interface, and the same atoms of each slab alone, for up to three pairs of endings. The values are those of the pair with the highest work of separation less the cost of its two cuts, which is the potential's less what the bare slabs gain in DFT. Band edges are those of the unstrained bulk crystals in HSE06, plus any spin–orbit shift from r²SCAN in VASP, lined up by the atoms' potentials in each slab's middle, and followed to the interface along any field there.", "check_against_measurements": {"summary": "The barriers were compared with published measurements on 249 pairs, whatever face was measured and with a pair's two barriers related by its measured gap, and were 0.45 eV off for electrons and 0.53 for holes (root mean square), with the largest misses on wide gaps. Their differences between two substrates under one metal beat predicting none, though for electrons only narrowly without the gaps of over 5 eV, but those between two metals on one substrate didn't: they were 0.44 eV off against 0.38, though 70% of those measured at 0.2 eV or more had the right sign. The works were compared with those of 62 pairs, mostly from liquid drops on ceramics or glass and then raised by 28% (the median by which the solid metals' calculated surface energies exceed their liquids' measured surface tensions), and were 0.76 J/m² too high on average, most of all on nitrides, SiC and diamond, and their differences were worse than predicting none (1.04 against 0.54 J/m²). The dipole is unchecked. Where two metals' barriers were calculated to differ by 0.65 eV or more, the measured difference was typically a third of that, so a ranking of metals is the calculation's, and may not hold in real contacts. The 25 electron barriers that were calculated at 0.6 eV or less, with 1.5 eV or more for holes, were 0.5 eV too low on average. About a fifth of the library was added after this comparison: most of its magnets, ordered alloys and semimetals, every crystal of over 24 atoms, and those with Pr, Nd or a noble gas. Eleven electron barriers with those metals, seven of them Cr's, were then 0.77 eV off, or 0.43 without Cr on BN, which was 2.2 eV too low. Three more were stopped unfinished.", "properties": {"electron barrier": {"bar": "missed, with an error in a change of substrate of 0.63 eV, against a bar of 0.40 and 1.31 for predicting no change", "least_change_taken_as_resolved": "0.65 eV"}, "hole barrier": {"bar": "missed, with an error in a change of substrate of 0.80 eV, against a bar of 0.40 and 1.71 for predicting no change", "least_change_taken_as_resolved": "0.8 eV"}}, "failed": {"a barrier's change between two metals on one substrate": "an error of 0.44 eV, against a bar of 0.40 and 0.38 for predicting no change", "work of separation": "an error in a change of 1.04 J/m², against a bar of 0.45 and 0.54 for predicting no change"}}, "known_limit": "Against measurements of liquid metals on crystals with a gap, this method's works of separation did worse than predicting no change. They are those of ideal, clean faces, and can be many times the measured ones, above all on diamond, SiC and nitrides.", "warnings": ["Nothing tests how far the two crystals would react in time, or whether this interface could be grown. Other faces, endings or oxygen contents can give very different values."], "caution": "Some of these results are doubtful; see the notes after them.", "substrate": {"formula": "La2Pd2O5", "space_group": "P4_2/m", "lattice_lengths_A": [6.678, 6.678, 5.611], "face": "(110)", "cells_in_the_ending": 1, "outer_planes_before_relaxing": "LaO₂, Pd at 0.5 Å, LaO₂ at 1.0 Å, Pd at 1.4 Å", "on_the_relaxed_bare_face": "each element's outermost atom lies at a depth of 0.0 Å for O, 0.2 Å for La and 0.4 Å for Pd", "hse06_gap_eV": 2.86, "r2scan_rvv10_gap_without_spin_orbit_coupling_eV": 1.48, "spin_orbit_coupling_included": true, "bare_ionisation_energy_eV": 4.85, "bare_electron_affinity_eV": 1.99}, "film": {"formula": "Sr", "space_group": "P6_3/mmc", "lattice_lengths_A": [4.275, 4.275, 7.102], "face": "(0001)", "cells_in_the_ending": 1, "outer_planes_before_relaxing": "Sr, Sr at 3.6 Å", "note": "The lattice lengths are the unstrained crystal's, and the bare levels the strained film's.", "bare_work_function_eV": 2.89}, "fit": "7 cells of Sr(0001) on 2 of La₂Pd₂O₅(110), with [1-540] along [1-11], in 106.0 Å² and 208 atoms; the film is strained by −0.8% and −3.6% in the plane and +0.3% along its normal", "values": {"electron_barrier_eV": 1.29, "hole_barrier_eV": 1.57, "work_of_separation_J_per_m2": 3.09, "shortest_distance_across_A": 2.3, "interface_dipole_eV": -0.39}, "standard_errors": {}, "definitions": {"electron_barrier_eV": "The substrate's conduction edge less the Fermi level.", "hole_barrier_eV": "The Fermi level less the substrate's valence edge.", "work_of_separation_J_per_m2": "The energy to part the interface into two relaxed slabs, with the film still strained.", "shortest_distance_across_A": "The shortest distance between an atom of the substrate and one of the film.", "interface_dipole_eV": "How far joining raises the film's levels against the substrate's, from where a common vacuum level puts them."}, "search": ["the learned potential PET-MAD, with D3's dispersion, relaxed 32 placings of 2 pairs of endings, and has a work of separation of 2.75 J/m² for this one", "La₂Pd₂O₅ ends, before relaxing and in one cell of its face, in LaO₂, Pd at 0.5 Å, LaO₂ at 1.0 Å, Pd at 1.4 Å", "Sr ends, before relaxing and in one cell of its face, in Sr, Sr at 3.6 Å"], "other_endings": [], "bonding": "shortest distance across 2.30 Å (Sr–O, the film's atom first); contacts within 1.17 times their covalent radii and 0.7 Å of both atoms' shortest: Sr–O 17.9 per nm² at 2.30–2.87 Å, Sr–Pd 8.5 per nm² at 2.87–3.08 Å", "structure": {"cell_A": [[5.611, 9.444, 0.0], [-5.611, 9.444, 0.0], [0.0, 0.0, 48.0]], "symbols": "O O La Pd O O La Pd O O Pd La O O Pd La O O O O La Pd O O La Pd O O Pd La O O Pd La O O O O La Pd O O La Pd O O Pd La O O Pd La O O O O La Pd O O La Pd O O Pd La O O Pd La O O O O La Pd O O La Pd O O Pd La O O Pd La O O O O La Pd O O La Pd O O Pd La O O Pd La O O O O La Pd O O La Pd O O Pd La O O Pd La O O O O La Pd O O La Pd O O Pd La O O Pd La O O O O La Pd O O La Pd O O Pd La O O Pd La O O O O La Pd O O La Pd O O Pd La O O Pd La O O Sr Sr Sr Sr Sr Sr Sr Sr Sr Sr Sr Sr Sr Sr Sr Sr Sr Sr Sr Sr Sr Sr Sr Sr Sr Sr Sr Sr", "substrate_atoms": 180, "positions_from_the_learned_potential_A": [[1.45, 3.62, 6.58], [-1.45, 13.07, 6.58], [-0.0, 8.3, 6.74], [2.8, 5.05, 6.98], [-1.41, 16.01, 7.36], [1.41, 6.57, 7.36], [-2.81, 11.41, 7.61], [0.0, 3.37, 7.91], [-1.38, 9.4, 8.12], [-4.23, 9.4, 8.11], [-0.0, 6.08, 8.76], [2.81, 7.66, 9.07], [1.38, 2.85, 9.36], [-1.38, 12.3, 9.36], [-2.81, 13.72, 9.74], [0.0, 0.75, 10.03], [-1.44, 15.16, 10.18], [1.44, 5.72, 10.18], [1.43, 8.5, 11.15], [4.18, 8.5, 11.15], [-0.0, 3.98, 11.3], [-2.81, 9.9, 11.68], [-1.36, 11.31, 12.06], [-4.25, 11.31, 12.06], [2.81, 6.47, 12.29], [0.0, 8.09, 12.58], [-1.4, 14.17, 13.03], [1.4, 4.72, 13.03], [-0.0, 1.35, 13.48], [-2.81, 12.42, 13.77], [1.36, 7.58, 14.0], [4.25, 7.58, 14.0], [2.81, 8.99, 14.38], [0.0, 5.46, 14.78], [-1.45, 10.41, 14.89], [-4.17, 10.41, 14.89], [1.45, 3.76, 15.89], [-1.45, 13.2, 15.89], [-0.0, 8.7, 16.0], [2.81, 5.18, 16.4], [-1.36, 16.03, 16.79], [1.36, 6.58, 16.79], [-2.81, 11.19, 17.01], [-0.0, 3.37, 17.3], [-1.4, 9.44, 17.75], [-4.21, 9.44, 17.75], [-0.0, 6.07, 18.2], [2.81, 7.7, 18.49], [1.36, 2.86, 18.72], [-1.36, 12.3, 18.72], [-2.81, 13.71, 19.1], [0.0, 0.74, 19.5], [-1.45, 15.13, 19.61], [1.45, 5.69, 19.61], [1.45, 8.48, 20.61], [4.17, 8.48, 20.61], [-0.0, 3.98, 20.72], [-2.81, 9.9, 21.12], [-1.36, 11.31, 21.51], [-4.25, 11.31, 21.51], [2.81, 6.47, 21.73], [-0.0, 8.09, 22.02], [-1.4, 14.17, 22.47], [1.4, 4.72, 22.47], [0.0, 1.35, 22.93], [-2.81, 12.42, 23.21], [1.36, 7.58, 23.44], [4.25, 7.58, 23.44], [2.81, 8.99, 23.82], [-0.05, 5.33, 24.33], [-1.45, 10.43, 24.33], [-4.16, 10.42, 24.34], [1.46, 3.68, 25.52], [-1.41, 13.17, 25.55], [0.05, 8.63, 25.26], [2.8, 5.13, 26.0], [-1.35, 16.02, 26.22], [1.33, 6.52, 26.33], [-2.71, 11.26, 26.4], [0.06, 3.34, 27.03], [-1.35, 9.39, 27.02], [-4.1, 9.51, 27.27], [0.24, 6.71, 28.1], [2.87, 7.74, 27.78], [1.43, 2.96, 29.84], [-1.36, 11.85, 28.52], [2.68, 4.75, 29.63], [0.23, 1.15, 28.71], [-1.43, 15.6, 29.27], [2.62, 8.96, 30.09], [1.45, 13.07, 6.58], [-1.45, 3.63, 6.58], [-0.0, 17.75, 6.74], [-2.81, 5.05, 6.98], [-1.41, 6.57, 7.36], [1.41, 16.01, 7.36], [2.81, 11.41, 7.61], [0.0, 12.82, 7.91], [4.23, 9.4, 8.12], [1.38, 9.4, 8.11], [-0.0, 15.52, 8.76], [-2.81, 7.66, 9.07], [1.38, 12.3, 9.36], [-1.38, 2.85, 9.36], [2.8, 13.72, 9.74], [0.0, 10.19, 10.03], [-1.44, 5.72, 10.18], [1.44, 15.16, 10.18], [-4.18, 8.5, 11.15], [-1.43, 8.5, 11.15], [-0.0, 13.43, 11.3], [2.81, 9.9, 11.68], [4.25, 11.31, 12.06], [1.36, 11.31, 12.06], [-2.81, 6.47, 12.29], [0.0, 17.54, 12.58], [-1.4, 4.72, 13.03], [1.4, 14.17, 13.03], [0.0, 10.79, 13.48], [2.81, 12.42, 13.77], [-4.25, 7.58, 14.0], [-1.36, 7.58, 14.0], [-2.81, 8.99, 14.38], [0.0, 14.91, 14.78], [4.17, 10.41, 14.89], [1.45, 10.41, 14.89], [1.45, 13.2, 15.89], [-1.45, 3.76, 15.89], [0.0, 18.15, 16.0], [-2.81, 5.18, 16.4], [-1.36, 6.58, 16.79], [1.36, 16.03, 16.79], [2.81, 11.19, 17.01], [0.0, 12.82, 17.3], [4.21, 9.44, 17.75], [1.4, 9.44, 17.75], [0.0, 15.52, 18.2], [-2.81, 7.7, 18.49], [1.36, 12.3, 18.72], [-1.36, 2.86, 18.72], [2.81, 13.71, 19.1], [-0.0, 10.18, 19.5], [-1.45, 5.69, 19.61], [1.45, 15.13, 19.61], [-4.17, 8.48, 20.61], [-1.45, 8.48, 20.61], [-0.0, 13.43, 20.72], [2.81, 9.9, 21.12], [4.25, 11.31, 21.51], [1.36, 11.31, 21.51], [-2.81, 6.47, 21.73], [0.0, 17.54, 22.02], [-1.4, 4.72, 22.47], [1.4, 14.17, 22.47], [0.0, 10.79, 22.93], [2.81, 12.42, 23.21], [-4.25, 7.58, 23.44], [-1.36, 7.58, 23.44], [-2.81, 8.99, 23.82], [-0.03, 14.86, 24.25], [4.17, 10.41, 24.35], [1.46, 10.43, 24.31], [1.3, 13.12, 25.54], [-1.65, 3.76, 25.24], [0.01, 18.2, 25.38], [-2.96, 5.16, 25.79], [-1.5, 6.56, 25.94], [1.26, 16.06, 26.17], [2.87, 11.37, 26.49], [-0.04, 12.59, 26.99], [4.31, 9.6, 27.3], [1.48, 9.47, 27.02], [-0.0, 15.77, 27.72], [-2.67, 7.55, 27.59], [1.31, 11.88, 28.49], [-1.4, 2.97, 28.59], [-2.75, 4.63, 28.8], [0.03, 9.88, 28.65], [-0.89, 7.52, 29.72], [1.49, 15.6, 29.21], [0.7, 15.44, 41.42], [-1.67, 15.84, 37.96], [0.62, 15.41, 34.53], [4.44, 7.66, 31.03], [-1.71, 3.3, 41.42], [1.54, 13.14, 37.96], [-1.73, 3.42, 34.34], [0.05, 13.67, 29.78], [-0.11, 11.39, 41.42], [-2.47, 11.79, 37.96], [-0.08, 11.38, 34.22], [-2.41, 11.46, 30.77], [3.1, 8.69, 41.42], [0.74, 9.09, 37.96], [3.07, 8.81, 34.68], [0.93, 7.78, 31.23], [-0.91, 7.34, 41.42], [-3.27, 7.74, 37.96], [-0.96, 7.35, 34.71], [-2.87, 7.11, 31.02], [2.3, 4.65, 41.42], [-0.06, 5.04, 37.96], [2.28, 4.73, 33.98], [-0.19, 4.57, 30.07], [-4.11, 10.04, 41.42], [4.75, 10.44, 37.96], [-4.17, 10.01, 34.37], [2.75, 11.32, 30.36]], "relaxed_positions_A": [[1.45, 3.62, 6.58], [-1.45, 13.07, 6.58], [-0.0, 8.3, 6.74], [2.8, 5.05, 6.98], [-1.41, 16.01, 7.36], [1.41, 6.57, 7.36], [-2.81, 11.41, 7.61], [0.0, 3.37, 7.91], [-1.38, 9.4, 8.12], [-4.23, 9.4, 8.11], [-0.0, 6.08, 8.76], [2.81, 7.66, 9.07], [1.38, 2.85, 9.36], [-1.38, 12.3, 9.36], [-2.81, 13.72, 9.74], [0.0, 0.75, 10.03], [-1.44, 15.16, 10.18], [1.44, 5.72, 10.18], [1.43, 8.5, 11.15], [4.18, 8.5, 11.15], [-0.0, 3.98, 11.3], [-2.81, 9.9, 11.68], [-1.36, 11.31, 12.06], [-4.25, 11.31, 12.06], [2.81, 6.47, 12.29], [0.0, 8.09, 12.58], [-1.4, 14.17, 13.03], [1.4, 4.72, 13.03], [0.0, 1.35, 13.48], [-2.81, 12.42, 13.77], [1.36, 7.58, 14.0], [4.25, 7.58, 14.0], [2.81, 8.99, 14.38], [0.0, 5.46, 14.78], [-1.45, 10.41, 14.89], [-4.17, 10.41, 14.89], [1.45, 3.76, 15.89], [-1.45, 13.2, 15.89], [0.0, 8.7, 16.0], [2.81, 5.18, 16.4], [-1.36, 16.03, 16.79], [1.36, 6.58, 16.79], [-2.81, 11.19, 17.01], [0.0, 3.37, 17.3], [-1.4, 9.44, 17.75], [-4.21, 9.44, 17.75], [0.0, 6.07, 18.2], [2.81, 7.7, 18.49], [1.36, 2.86, 18.72], [-1.36, 12.3, 18.72], [-2.81, 13.71, 19.1], [0.0, 0.74, 19.5], [-1.45, 15.13, 19.61], [1.45, 5.69, 19.61], [1.45, 8.48, 20.61], [4.17, 8.48, 20.61], [0.0, 3.98, 20.72], [-2.81, 9.9, 21.12], [-1.36, 11.31, 21.51], [-4.25, 11.31, 21.51], [2.81, 6.47, 21.73], [0.0, 8.09, 22.02], [-1.4, 14.17, 22.47], [1.4, 4.72, 22.47], [0.0, 1.35, 22.93], [-2.81, 12.42, 23.21], [1.36, 7.58, 23.44], [4.25, 7.58, 23.44], [2.81, 8.99, 23.82], [-0.04, 5.39, 24.32], [-1.46, 10.42, 24.33], [-4.16, 10.42, 24.35], [1.39, 3.69, 25.47], [-1.52, 13.14, 25.46], [-0.02, 8.67, 25.36], [2.75, 5.1, 25.98], [-1.35, 15.95, 26.23], [1.3, 6.51, 26.36], [-2.86, 11.32, 26.47], [-0.1, 3.28, 26.91], [-1.48, 9.5, 27.17], [-4.21, 9.42, 27.19], [0.1, 6.7, 28.13], [2.84, 7.69, 27.75], [1.88, 2.44, 29.15], [-0.16, 11.25, 31.1], [3.02, 4.24, 28.95], [0.07, 0.97, 28.64], [-1.43, 15.43, 29.2], [2.76, 8.83, 30.09], [1.45, 13.07, 6.58], [-1.45, 3.63, 6.58], [-0.0, 17.75, 6.74], [-2.81, 5.05, 6.98], [-1.41, 6.57, 7.36], [1.41, 16.01, 7.36], [2.81, 11.41, 7.61], [0.0, 12.82, 7.91], [4.23, 9.4, 8.12], [1.38, 9.4, 8.11], [-0.0, 15.52, 8.76], [-2.81, 7.66, 9.07], [1.38, 12.3, 9.36], [-1.38, 2.85, 9.36], [2.8, 13.72, 9.74], [0.0, 10.19, 10.03], [-1.44, 5.72, 10.18], [1.44, 15.16, 10.18], [-4.18, 8.5, 11.15], [-1.43, 8.5, 11.15], [-0.0, 13.43, 11.3], [2.81, 9.9, 11.68], [4.25, 11.31, 12.06], [1.36, 11.31, 12.06], [-2.81, 6.47, 12.29], [0.0, 17.54, 12.58], [-1.4, 4.72, 13.03], [1.4, 14.17, 13.03], [0.0, 10.79, 13.48], [2.81, 12.42, 13.77], [-4.25, 7.58, 14.0], [-1.36, 7.58, 14.0], [-2.81, 8.99, 14.38], [0.0, 14.91, 14.78], [4.17, 10.41, 14.89], [1.45, 10.41, 14.89], [1.45, 13.2, 15.89], [-1.45, 3.76, 15.89], [0.0, 18.15, 16.0], [-2.81, 5.18, 16.4], [-1.36, 6.58, 16.79], [1.36, 16.03, 16.79], [2.81, 11.19, 17.01], [0.0, 12.82, 17.3], [4.21, 9.44, 17.75], [1.4, 9.44, 17.75], [0.0, 15.52, 18.2], [-2.81, 7.7, 18.49], [1.36, 12.3, 18.72], [-1.36, 2.86, 18.72], [2.81, 13.71, 19.1], [0.0, 10.18, 19.5], [-1.45, 5.69, 19.61], [1.45, 15.13, 19.61], [-4.17, 8.48, 20.61], [-1.45, 8.48, 20.61], [0.0, 13.43, 20.72], [2.81, 9.9, 21.12], [4.25, 11.31, 21.51], [1.36, 11.31, 21.51], [-2.81, 6.47, 21.73], [0.0, 17.54, 22.02], [-1.4, 4.72, 22.47], [1.4, 14.17, 22.47], [0.0, 10.79, 22.93], [2.81, 12.42, 23.21], [-4.25, 7.58, 23.44], [-1.36, 7.58, 23.44], [-2.81, 8.99, 23.82], [-0.01, 14.79, 24.29], [4.16, 10.42, 24.33], [1.44, 10.4, 24.34], [1.42, 13.16, 25.33], [-1.61, 3.79, 25.22], [-0.03, 18.16, 25.35], [-2.89, 5.18, 25.78], [-1.46, 6.64, 26.07], [1.27, 16.03, 26.2], [2.66, 11.38, 26.5], [-0.21, 12.67, 27.05], [4.2, 9.53, 27.17], [1.38, 9.44, 27.14], [-0.0, 15.66, 27.73], [-2.76, 7.58, 27.68], [1.17, 11.92, 28.49], [-1.49, 2.82, 28.57], [-2.76, 4.54, 28.81], [-0.07, 9.96, 28.81], [-0.93, 7.65, 29.76], [1.47, 15.56, 29.27], [0.73, 15.43, 41.58], [-1.63, 15.83, 38.12], [0.67, 15.31, 34.64], [4.66, 7.53, 30.9], [-1.67, 3.29, 41.58], [1.57, 13.13, 38.12], [-1.62, 3.37, 34.31], [0.11, 13.55, 29.98], [-0.07, 11.39, 41.58], [-2.43, 11.78, 38.12], [0.07, 11.25, 33.43], [-2.61, 11.46, 31.12], [3.13, 8.69, 41.58], [0.77, 9.08, 38.12], [3.12, 8.72, 34.71], [1.08, 7.49, 31.09], [-0.87, 7.34, 41.58], [-3.23, 7.74, 38.12], [-0.9, 7.37, 34.82], [-2.62, 6.61, 31.07], [2.33, 4.64, 41.58], [-0.03, 5.04, 38.12], [2.32, 4.69, 34.39], [0.17, 4.26, 29.64], [-4.08, 10.04, 41.58], [4.78, 10.43, 38.12], [-4.17, 9.93, 34.53], [2.62, 11.25, 30.38]], "largest_force_eV_per_A": 0.189}, "notes_on_the_results": {"warnings": ["The joined cell has rearranged, moving an atom of O in La₂Pd₂O₅ by 3.6 Å and an atom of Sr in Sr by 2.3 Å, and another search could end elsewhere.", "The crystals have begun to react or mix, and the values include that. These atoms have lost at least half of their shortest bonds to their own crystal, and are bonded to the other: 5 O of La₂Pd₂O₅ (from Pd to Sr) and 2 Pd of La₂Pd₂O₅ (from O to Sr).", "Alone, the slab of Sr has rearranged, moving an atom of Sr by 2.3 Å. Its bare levels are that slab's, and the work is measured against it.", "Relaxation hadn't settled in the joined cell (0.19 eV/Å)."]}, "run_times": ["structure search with the learned potential PET-MAD and D3 (208 atoms): 671 s on 16 vCPUs (AMD EPYC).", "r²SCAN+rVV10 potentials and edges of a bulk crystal in our DFT code (18 atoms): 8 s on 16 vCPUs (AMD EPYC).", "HSE06 band edges of a bulk crystal in our DFT code (18 atoms): 20 s on 16 vCPUs (Intel Xeon).", "r²SCAN+rVV10 relaxation of a slab in our DFT code, 4 runs (28 to 208 atoms): 53 to 13,414 s each on 16 vCPUs (Intel Xeon).", "r²SCAN+rVV10 single point of a slab in our DFT code (208 atoms): 3,492 s on 60 vCPUs (Intel Xeon).", "r²SCAN+rVV10 relaxation of a slab in our DFT code (180 atoms): 562 s on 16 vCPUs (AMD EPYC).", "r²SCAN+rVV10 single point of a slab in our DFT code (180 atoms): 201 s on 60 vCPUs (Intel Xeon).", "r²SCAN+rVV10 single point of a slab in our DFT code (28 atoms): 89 s on 16 vCPUs (AMD EPYC)."]}